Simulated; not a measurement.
{"reaction": "Pt(CH2CHCH2)2 + Al(CH3)3 → Pt(CH2CHCH2)(CH3) + Al(CH2CHCH2)(CH3)2", "what": "Exchange of ligands in the gas: CH2CHCH2 on Pt changes places with CH3 on the Al of Al(CH3)3.", "abbreviations": {"CH2CHCH2": "allyl"}, "about": "One reaction of two uncharged molecules in the gas. The first is a precursor for atomic layer or chemical vapour deposition, a fragment of one or the product of its earlier exchanges, and the other a co-reactant, etchant, by-product or radical that it may meet. Such reactions run where doses overlap, and are only analogues of those on a surface. The reaction was listed by rule, so the same pair may react faster in another way, and its molecules may never have been made. Each is taken as a monomer, though some, such as BH3 and many of Al's, dimerise. Formulas show which atoms are joined, and no multiple bonds.", "method": {"program": "PySCF 2.15.1, in Gaussian basis sets with density fitting. Elements beyond Kr have scalar-relativistic core potentials, and lighter ones no relativity.", "search": "The learned potential OrbMol-v2 searched each molecule's shapes, conformers and spins. It sought the path from random guesses with the bonds half made, and by drawing the free molecules together, and followed each saddle down on both sides. Isomers of one complex are taken to interconvert freely.", "structures": "The lowest few forms of each molecule and the lowest path's saddles were relaxed in ωB97X-D3(BJ), in def2-TZVP with def2-SVP on C and H. So were that path's intermediates, and the reactants' complex and the deepest one where the potential binds them by over 34 kJ/mol, in one whole spin. That functional also gave the harmonic vibrations (by finite differences), the dipoles, the Mayer bond orders and the Hirshfeld charges, whose free atoms are spherical, spin-restricted Hartree–Fock ones.", "energies": "Single points on those structures in def2-TZVPD, with no counterpoise correction. ωB97M-V is the main method, and each molecule has the spin that is lowest in it. Open shells are unrestricted, and so is a singlet saddle, pair's complex or molecule with a partly filled d shell, where ωB97X-D3(BJ) finds that lower. Those states were tested for stability only in that functional, from which the others start. The d⁰ molecules of Cr, Ru and Os were tested too, unless a doubt says otherwise, but are taken as open shells only where all four functionals prefer that by 8 kJ/mol or more, since exact exchange favours it. Other singlet molecules are restricted and untested. r²SCAN has no exact exchange, and usually puts barriers too low. Spin–orbit coupling is left out, but for the levels of free O, OH and halogen atoms, which are from separate first-order PBE0 runs in our DFT code.", "CCSD(T)": "On restricted Hartree–Fock orbitals with a frozen core, in def2-TZVPP, plus MP2's change on going to def2-QZVPP. It isn't extrapolated to a complete basis. Transition metals' outer s and p shells, and the d shells of Ga to Br and In to I, are correlated in these valence bases with no counterpoise correction, which overbinds their saddles and complexes (by up to 26 kJ/mol, or 39%, in a few tests in MP2).", "thermal_terms": "Ideal gases at 1 bar, of rigid rotors with unscaled harmonic vibrations, each in one conformer. The entropy of modes under about 100 cm⁻¹ is damped by Grimme's formula. All the methods share these terms.", "rates": "Transition-state theory from the free reactants over each saddle, with Eckart's tunnelling. That is in series with their meeting, as hard spheres 5 Å across, and with the products' parting, by detailed balance with such a meeting (or for a single product, with its falling apart at kT/h). They're forward rates, in the limit of high pressure, with any complex in a steady state. An error of 10 kJ/mol changes one eightfold at 300 °C. The shared entropies' error can be tenfold too, and isn't in the spread."}, "known_errors": ["Against measurements on small molecules, ωB97M-V missed three of our five marks. Its reaction enthalpies are off by 7 kJ/mol on average (8%) in 27 cases with no transition metal, which passed, and by 20 (24%) in 14 with one, which missed. Its 16 rates of abstraction are off threefold on average, which passed. Its 12 other rates are off twentyfold, and their changes between like cases by 106%, which missed. The worst are its only two of transition metals: Ti(NMe2)4 with NH3 is ten million times too slow, for no known reason, and Fe(CO)4 with H2, which changes spin, 20,000 times too fast. Its 20 activation energies are off by 7 kJ/mol (42%), which missed. In that order CCSD(T), which lacks that Ti case, is off by 6%, 16%, elevenfold, eightfold and 21%. Four more cases have no calculated rate. Nearly all the rates are of silanes and germanes, and none is of Mo, W, Ru, Rh or Ir, nor of an exchange between centres, a silylation, an addition to an oxo or a transfer of O.", "In 47 random cases with a rate, most of them small, a separate search from other random starts gave one over ten times higher in 1 (2%), by 300,000 times, and over ten times lower in 2.", "DFT refines only the potential's lowest saddle for a stage, unless that fails. "], "molecules": {"Pt(CH2CHCH2)2": {"spin": "singlet", "reacting_bonds": ["Pt–C 2.11 Å, order 0.43; summed over that group's 3 donor atoms, 1.77"], "charges_e": ["Pt +0.27"], "dipole_D": 0.32, "symmetry_number": 2}, "Al(CH3)3": {"spin": "singlet", "reacting_bonds": ["Al–C 1.96 Å, order 1.05"], "dipole_D": 0.01, "symmetry_number": 6}, "Pt(CH2CHCH2)(CH3)": {"spin": "singlet", "reacting_bonds": ["Pt–C 2.04 Å, order 0.95"], "charges_e": ["Pt +0.24"], "dipole_D": 2.47, "symmetry_number": 1}, "Al(CH2CHCH2)(CH3)2": {"spin": "singlet", "reacting_bonds": ["Al–C 2.00 Å, order 0.89; summed over that group's 3 donor atoms, 1.48"], "charges_e": ["Al +0.49"], "dipole_D": 0.7, "symmetry_number": 1}}, "reaction_enthalpy_at_298_K_kJ_mol": {"ωB97M-V": 118.4, "PBE0-D3(BJ)": 114.5, "r²SCAN-D4": 109.4, "CCSD(T)": 121.7, "range": "12.3 kJ/mol, 11% of their mean size", "signs": "agree"}, "of_which_zero_point_kJ_mol": -0.5, "reaction_entropy_at_298_K_J_mol_K": 35.4, "ωB97M-V_reaction_free_energy_at_1_bar_kJ_mol": {"100 °C": 104.9, "200 °C": 100.9, "300 °C": 96.8, "400 °C": 92.6}, "paths": [{"whole_spin": "singlet", "tries": 96, "path": "The lowest found. A lower one may exist.", "stages": [{"saddle_between": "the reactants' complex and the products' complex, by descents in DFT", "imaginary_mode_cm-1": "162i", "enthalpy_over_the_free_reactants_at_298_K_kJ_mol": {"ωB97M-V": 20.4, "PW6B95-D3(BJ)": 19.4, "PBE0-D3(BJ)": 13.3, "r²SCAN-D4": 13.3, "range": "7.1 kJ/mol, 43% of their mean size", "signs": "agree"}, "of_which_zero_point_kJ_mol": 8.2, "entropy_at_298_K_J_mol_K": -197.9, "parting": ["Pt–C 2.13 Å, order 0.44; summed over that group's 3 donor atoms, 1.28", "Al–C 2.22 Å, order 0.58"], "forming": ["Pt–C 2.25 Å, order 0.51", "Al–C 2.27 Å, order 0.55"], "other_bonds_between_the_two": ["Pt–Al 2.53 Å, order 0.30"], "charge_on_the_first_reactants_atoms_e": 0.2, "structure_Å": "Pt 0.00 0.00 0.00; C -0.63 2.08 0.17; H -1.29 2.32 -0.67; H 0.15 2.81 0.39; C -1.15 1.29 1.24; H -0.70 1.36 2.24; C -2.23 0.37 1.00; H -3.10 0.82 0.49; H -2.53 -0.27 1.83; C 1.98 0.03 0.86; H 2.19 0.78 1.64; H 2.70 0.02 0.03; C 1.29 -1.15 1.22; H 0.93 -1.32 2.24; C 0.85 -1.97 0.13; H 0.18 -2.81 0.33; H 1.51 -2.10 -0.73; Al -2.22 -0.69 -1.02; C -2.53 -2.63 -0.87; H -1.82 -3.20 -1.49; H -2.40 -2.99 0.17; H -3.54 -2.91 -1.19; C -0.42 -0.12 -2.20; H -0.74 0.82 -2.67; H -0.93 -0.95 -2.75; H 0.64 -0.29 -2.44; C -3.53 0.37 -2.02; H -3.59 0.04 -3.08; H -4.54 0.27 -1.60; H -3.29 1.45 -2.04"}], "lowest_complexes_found": [{"what": "the products' complex", "enthalpy_over_the_free_reactants_at_298_K_kJ_mol": {"ωB97M-V": -56.9, "PW6B95-D3(BJ)": -58.5, "PBE0-D3(BJ)": -62.5, "r²SCAN-D4": -67.4, "range": "10.5 kJ/mol, 17% of their mean size", "signs": "agree"}, "entropy_at_298_K_J_mol_K": -188.3, "parting": ["Pt–C 2.21 Å, order 0.53; summed over that group's 3 donor atoms, 0.90", "Al–C 2.84 Å, order 0.13"], "forming": ["Pt–C 2.08 Å, order 0.90", "Al–C 2.03 Å, order 0.80; summed over that group's 3 donor atoms, 0.90"], "other_bonds_between_the_two": ["Pt–Al 2.57 Å, order 0.41"], "charge_on_the_first_reactants_atoms_e": 0.21}, {"what": "the reactants' complex", "enthalpy_over_the_free_reactants_at_298_K_kJ_mol": {"ωB97M-V": -48.7, "PW6B95-D3(BJ)": -53.6, "PBE0-D3(BJ)": -49.5, "r²SCAN-D4": -51.6, "range": "4.9 kJ/mol, 10% of their mean size", "signs": "agree"}, "entropy_at_298_K_J_mol_K": -183.9, "parting": ["Pt–C 2.13 Å, order 0.42; summed over that group's 3 donor atoms, 1.79", "Al–C 1.98 Å, order 1.02"], "forming": ["Pt–C 3.25 Å, order 0.05", "Al–C 3.29 Å, order 0.00; summed over that group's 3 donor atoms, 0.03"], "other_bonds_between_the_two": ["Pt–Al 2.69 Å, order 0.33"], "charge_on_the_first_reactants_atoms_e": 0.3}]}], "rates": {"°C": [100, 200, 300, 400], "log10_rate_constant_cm3_per_molecule_and_s": {"ωB97M-V": [-24.3, -20.7, -18.5, -17.7], "PBE0-D3(BJ)": [-23.7, -20.2, -18.1, -17.1], "r²SCAN-D4": [-23.0, -19.7, -17.8, -17.1], "range": [1.3, 1.0, 0.7, 0.6]}, "ωB97M-V_log10_chance_per_collision": [-14.7, -11.2, -9.1, -8.3], "ωB97M-V_limited_at_300_°C_by": "the products' parting, so this is only a ceiling, and the need to line up can make the real rate far lower", "ωB97M-V_tunnelling_factor_at_the_highest_saddle": [1.0, 1.0, 1.0, 1.0]}, "doubts": ["Some of these results are doubtful; see the notes after them."], "notes_on_the_results": {"doubts": ["Pt(CH2CHCH2)(CH3) didn't converge in PW6B95-D3(BJ)."]}, "run_times": ["search over shapes, conformers and spins, with the learned potential OrbMol-v2, 4 runs (13 to 17 atoms): 26 to 109 s each on 4 vCPUs (AMD EPYC).", "ωB97X-D3(BJ) relaxations and vibrations, and single points in four functionals, in PySCF, 3 runs (13 to 17 atoms): 401 to 946 s each on 8 vCPUs (AMD EPYC).", "ωB97X-D3(BJ) relaxations and vibrations, and single points in four functionals, in PySCF (13 atoms): 320 s on 4 vCPUs (AMD EPYC).", "search for a reaction's path, with the learned potential OrbMol-v2 (30 atoms): 1,086 s on 16 vCPUs (Intel Xeon).", "ωB97X-D3(BJ) saddle search and vibrations, and single points in four functionals, in PySCF (30 atoms): 4,551 s on 16 vCPUs (AMD EPYC).", "ωB97X-D3(BJ) single points along a path, in PySCF (30 atoms): 676 s on 16 vCPUs (AMD EPYC).", "ωB97X-D3(BJ) relaxation of a complex, its vibrations, and single points in four functionals, in PySCF, 2 runs (30 atoms): 3,446 to 4,177 s each on 16 vCPUs (AMD EPYC, Intel Xeon).", "CCSD(T) in a triple-zeta basis, and MP2 in that and a quadruple-zeta one, in PySCF (17 atoms): 2,247 s on 32 vCPUs (Intel Xeon).", "CCSD(T) in a triple-zeta basis, and MP2 in that and a quadruple-zeta one, in PySCF (13 atoms): 398 s on 8 vCPUs (AMD EPYC).", "CCSD(T) in a triple-zeta basis, and MP2 in that and a quadruple-zeta one, in PySCF, 2 runs (13 to 17 atoms): 924 to 961 s each on 16 vCPUs (AMD EPYC)."]}